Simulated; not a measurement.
{"property": "how strain changes a point defect's energies", "host": "bixbyite In2O3", "formula": "In2O3", "defect": "Na on a site of In", "symbol": "Na_In", "method": "Plane-wave PAW DFT, in a supercell of 160 sites with one k-point away from Γ, Gaussian smearing of 0.01 eV and no symmetry, at 0 K and without vibrations, dispersion or spin–orbit coupling. Each charge starts from its own lowest site, structure and spin, which a search of many sites, rebonded shapes and random moves had found in r²SCAN and HSE06, without strain. HSE06 relaxed the atoms to 0.005 eV/Å without strain, and to 0.01 at each strain of the series. DD-r²SCAN and r²SCAN each moved the atoms again, without strain. Each method has its own lattice and elastic constants, and its cutoff's middle is 510 eV in HSE06, 570 eV in DD-r²SCAN and 570 eV in r²SCAN. DD-r²SCAN is a dielectric-dependent global hybrid on r²SCAN, whose 23.2% of exact exchange is the inverse of r²SCAN's optical permittivity. Each relaxed cell was searched for lower electronic states. A strained one starts from the unstrained structure and magnetic order, so another form may come lower under strain. Dipoles come from the stress less the perfect supercell's, averaged over the defect's own symmetry. Charged formation energies have Kumagai and Oba's correction, with r²SCAN's static permittivity and its slope in the strain. Their dipoles take the band edge's own slope, in place of the program's estimated offset.", "known_error": "Against measurements, and as a share of their mean size, HSE06 missed the volumes of 12 dopants in Si, Ge, GaAs and diamond by 20% on average, the pressure shifts of 16 levels in Si, Ge, GaAs and InP by 19%, and the traceless dipoles of 6 defects in Si and diamond by 26%, with every clear sign right. Most of those levels' shifts are largely the band's own. No other host was checked, and so no oxide or nitride.", "definitions": "Strain and stress are positive in tension. The conventional cell's a lies along x and its b in the plane of x and y, and tensors are listed as xx, yy, zz, yz, xz and xy. The elastic dipole is minus the formation energy's slope in the strain, with the atoms' chemical potentials fixed. The relaxation volume is that energy's slope in the pressure, where 1 Å³ is 6.24 meV/GPa. It's the crystal's change of volume at a fixed number of sites. An atom's listed neighbours are only its nearest, and may leave out bonds that are over about a tenth longer. A charged defect's values depend on where its electrons go, and have the Fermi level tied to the valence band's top unless they name the conduction band. Where a strain splits either edge, dipoles and slopes take its mean, while the series takes the highest valence state and the lowest conduction one. Under biaxial strain the crystal is a film on the named plane with a free face, and under uniaxial stress a bar along the named direction with free sides, both by linear elasticity. Slopes are for the printed orientation under each equivalent plane or direction. The series takes at each sign the one that lowers the energy most, as if the defect could turn. Each charge is oriented and turned by itself, so the difference of two charges' printed slopes needn't be a level's. The values hold only for the printed form and its copies under the host's symmetry. Any form on an unlike site or along an unlike bond wasn't strained, though it can lie close in energy and have slopes of the other sign.", "notes": ["By the search it can also take the charge +1, at which it wasn't strained."], "host_crystal": {"space_group": "Ia-3", "a_b_c_Å": {"HSE06": [10.139, 10.139, 10.139], "DD-r²SCAN": [10.079, 10.079, 10.079], "r²SCAN": [10.157, 10.157, 10.157]}, "volume_per_atom_Å3": {"HSE06": 13.03, "DD-r²SCAN": 12.8, "r²SCAN": 13.1}, "bulk_modulus_GPa": {"HSE06": 171, "DD-r²SCAN": 186, "r²SCAN": 169}, "elastic_constants_in_HSE06_GPa": {"C11": 260, "C12": 127, "C44": 67}, "band_gap_eV": {"HSE06": 2.64, "DD-r²SCAN": 3.67, "r²SCAN": 1.67}, "gap_under_pressure_meV_per_GPa": {"HSE06": 37.1, "DD-r²SCAN": 35.6, "r²SCAN": 33.7}, "dipole_to_add_per_unit_charge_for_the_conduction_band_in_HSE06_eV": [6.3, 6.3, 6.3, 0.0, 0.0, 0.0]}, "states": [{"charge": 0, "net_spin_μB": 0, "structure_in_HSE06": {"point_group_within_0.1_Å": "2", "in_words": "One Na has 6 O at 2.23 to 2.32 Å and 4 In at 3.20 Å, and lies 0.22 Å from a site of In, which in the perfect crystal has 6 neighbours at a mean 2.19 Å. The host's other largest moves are O by 0.82 Å and O by 0.82 Å.", "nearest_atoms_Å": ["Na 0.00 0.00 0.00", "O -0.49 -2.10 -0.55", "O 0.49 -2.10 0.55", "O -1.53 1.02 -1.30", "O 1.53 1.02 1.30", "O -1.43 0.69 1.69", "O 1.43 0.69 -1.69", "In -2.51 1.95 0.34", "In -0.01 1.98 -2.52", "In 2.51 1.95 -0.34", "In 0.01 1.98 2.52"]}, "Bader_charges_and_volumes_in_HSE06": "Na +0.86 e and 7.3 Å³; the perfect host's In +1.97 e and 12.1 Å³; the perfect host's O -1.32 e and 13.6 Å³", "elastic_dipole_eV": {"HSE06": [0.2, 9.1, -0.6, 0.0, -3.3, 0.0], "DD-r²SCAN": [-0.2, 8.9, -1.0, 0.0, -3.7, 0.0], "r²SCAN": [-0.3, 8.3, -1.0, 0.0, -3.3, 0.0]}, "relaxation_volume_Å3": {"HSE06": 2.7, "DD-r²SCAN": 2.2, "r²SCAN": 2.2}, "slopes_of_the_formation_energy": {"meV_per_%_of_biaxial_strain": {"(0 0 1)": {"HSE06": -98, "DD-r²SCAN": -97, "r²SCAN": -90}, "(0 1 0)": {"HSE06": 92, "DD-r²SCAN": 101, "r²SCAN": 96}, "(1 0 0)": {"HSE06": -83, "DD-r²SCAN": -81, "r²SCAN": -76}}, "meV_per_%_of_strain_under_uniaxial_stress": {"[1 1 0], [1 -1 0]": {"HSE06": -33, "DD-r²SCAN": -34, "r²SCAN": -31}, "[1 0 -1]": {"HSE06": -12, "DD-r²SCAN": -13, "r²SCAN": -11}, "[1 0 1]": {"HSE06": 74, "DD-r²SCAN": 83, "r²SCAN": 76}, "[0 1 -1], [0 1 1]": {"HSE06": -28, "DD-r²SCAN": -28, "r²SCAN": -26}}}}, {"charge": -2, "net_spin_μB": 0, "structure_in_HSE06": {"point_group_within_0.1_Å": "-3", "in_words": "One Na has 6 O at 2.35 Å and 6 In at 3.32 Å, and lies on a site of In, which in the perfect crystal has 6 neighbours at a mean 2.18 Å.", "nearest_atoms_Å": ["Na 0.00 0.00 0.00", "O -1.42 -1.52 -1.09", "O 1.09 -1.42 1.52", "O -1.09 1.42 -1.52", "O -1.52 1.09 1.42", "O 1.42 1.53 1.09", "O 1.52 -1.09 -1.42", "In -0.01 2.18 2.51", "In 0.01 -2.18 -2.51", "In 2.18 -2.51 0.01", "In -2.18 2.51 -0.01", "In -2.51 -0.01 -2.18", "In 2.51 0.01 2.18"]}, "Bader_charges_and_volumes_in_HSE06": "Na +0.87 e and 7.7 Å³", "elastic_dipole_eV": {"HSE06": [6.3, 6.3, 6.3, -0.3, -0.3, 0.3], "DD-r²SCAN": [6.2, 6.2, 6.2, -0.6, -0.6, 0.6], "r²SCAN": [5.2, 5.2, 5.2, -0.5, -0.5, 0.5]}, "relaxation_volume_Å3": {"HSE06": 5.9, "DD-r²SCAN": 5.4, "r²SCAN": 4.9}, "relaxation_volume_with_the_Fermi_level_at_the_conduction_band_Å3": {"HSE06": -5.9, "DD-r²SCAN": -6.0, "r²SCAN": -5.9}, "slopes_of_the_formation_energy": {"meV_per_%_of_biaxial_strain": {"(0 0 1), (0 1 0), (1 0 0)": {"HSE06": -65, "DD-r²SCAN": -62, "r²SCAN": -52}}, "meV_per_%_of_strain_under_uniaxial_stress": {"[1 1 0], [1 0 -1], [0 1 -1]": {"HSE06": -26, "DD-r²SCAN": -29, "r²SCAN": -24}, "[1 -1 0], [1 0 1], [0 1 1]": {"HSE06": -17, "DD-r²SCAN": -13, "r²SCAN": -11}}}}], "levels": [{"transition": "(0/-2)", "notes": ["These charges' lowest forms are different centres, on unlike sites. So this level and its shifts hold only if the defect can move from one to the other."], "above_the_valence_band_eV": {"HSE06": 1.53, "DD-r²SCAN": 1.92, "r²SCAN": 0.73}, "growth_of_its_distance_from_the_valence_band_meV_per_GPa": {"HSE06": 10, "DD-r²SCAN": 10, "r²SCAN": 9}, "growth_of_its_distance_from_the_conduction_band_meV_per_GPa": {"HSE06": 27, "DD-r²SCAN": 26, "r²SCAN": 25}}], "agreement_of_the_methods": "Each of the defect's volumes and slopes has 3 methods. Of the 15 that aren't close to zero, they agree on every sign, and their range is a median 10% of the largest size. They agree on the order of the charges' volumes.", "series_in_HSE06": {"hydrostatic_pressure": {"volume_change_%": [-1.5, 0.0, 1.5], "pressure_GPa": [2.66, 0.0, -2.47], "band_gap_eV": [2.734, 2.637, 2.543], "charge_0": {"change_in_formation_energy_meV": [39, 0, -48], "mean_distance_from_Na_to_its_6_nearest_O_Å": [2.245, 2.263, 2.281]}, "charge_-2": {"change_in_formation_energy_meV": [93, 0, -101], "mean_distance_from_Na_to_its_6_nearest_O_Å": [2.333, 2.355, 2.377]}, "(0/-2)_between_different_centres_above_the_valence_band_eV": [1.553, 1.526, 1.5]}, "biaxial_strain_on_(0 0 1)_unless_another_is_named": {"strain_%": [-2.0, -1.0, 0.0, 1.0, 2.0], "stress_GPa": [-5.54, -2.7, 0.0, 2.56, 4.99], "volume_change_per_unit_strain": 1.02, "band_gap_eV": [2.72, 2.685, 2.637, 2.558, 2.467], "rise_of_the_valence_top_beyond_its_mean_slope_meV": [38, 15, 0, 13, 33], "charge_0": {"plane": ["(0 1 0)", "(0 1 0)", null, "(0 0 1)", "(0 0 1)"], "change_in_formation_energy_meV": [-217, -100, 0, -106, -228], "mean_distance_from_Na_to_its_6_nearest_O_Å": [2.249, 2.256, 2.263, 2.279, 2.295]}, "charge_-2": {"change_in_formation_energy_meV": [30, 29, 0, -98, -225], "mean_distance_from_Na_to_its_6_nearest_O_Å": [2.326, 2.34, 2.355, 2.37, 2.386]}, "(0/-2)_between_different_centres_above_the_valence_band_eV": [1.649, 1.591, 1.526, 1.53, 1.528]}, "uniaxial_stress_along_[1 1 0]_unless_another_is_named": {"strain_%": [-1.0, 0.0, 1.0], "stress_GPa": [-1.81, 0.0, 1.74], "volume_change_per_unit_strain": 0.35, "band_gap_eV": [2.654, 2.637, 2.612], "rise_of_the_valence_top_beyond_its_mean_slope_meV": [5, 0, 3], "charge_0": {"direction": ["[1 0 1]", null, "[1 1 0]"], "change_in_formation_energy_meV": [-77, 0, -35], "mean_distance_from_Na_to_its_6_nearest_O_Å": [2.261, 2.263, 2.268]}, "charge_-2": {"direction": ["[1 -1 0]", null, "[1 1 0]"], "change_in_formation_energy_meV": [4, 0, -36], "mean_distance_from_Na_to_its_6_nearest_O_Å": [2.35, 2.355, 2.36]}, "(0/-2)_between_different_centres_above_the_valence_band_eV": [1.567, 1.526, 1.526]}}, "run_times": ["HSE06 relaxation and search for lower states of the perfect supercell, in the DFT code (160 atoms): 33 s on one H200.", "HSE06 relaxation and search for lower states, in the DFT code, 2 runs (160 atoms): 36 s each on one H200.", "HSE06 relaxations and searches for lower states under strain of the perfect supercell, in the DFT code (160 atoms): 53 s on one H100.", "HSE06 relaxations and searches for lower states under strain of the perfect supercell, in the DFT code, 5 runs (160 atoms): 62 to 116 s each on one H200.", "HSE06 relaxations and searches for lower states under strain, in the DFT code, 2 runs (160 atoms): 213 to 218 s each on one H200.", "DD-r²SCAN relaxation and search for lower states of the perfect supercell, in the DFT code (160 atoms): 50 s on one H100.", "DD-r²SCAN relaxation and search for lower states, in the DFT code, 2 runs (160 atoms): 50 to 52 s each on one H200.", "r²SCAN relaxation and search for lower states of the perfect supercell, in the DFT code (160 atoms): 91 s on 16 vCPUs (AMD EPYC).", "r²SCAN relaxation and search for lower states, in the DFT code, 2 runs (160 atoms): 126 to 136 s each on 16 vCPUs (AMD EPYC)."]}